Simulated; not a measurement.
{"interface": "coincidence interface of Cu(111) with two sheets of graphene", "series": ["Clean interfaces of Cu(111) with liners and caps", "Clean interfaces of conductors with two sheets of graphene"], "method": "Plane-wave PAW r²SCAN+rVV10 in our DFT code, at 0 K, with a smooth cutoff centred on 450 eV. The cell is a superlattice of 136 atoms and 66 Å², with no vacuum. The wire, Cu, has its own lattice, and its partner is strained to fit. The atoms and the period were relaxed with 3×3 k-points in the plane and 0.25 eV of Gaussian smearing. The works are from single points with 5×5 k-points and 0.2 eV, extrapolated to no smearing, each with a search for lower electronic states, magnetic ones included. The superlattice's k-points are staggered along z on purpose, for which our DFT code can warn of an asymmetric mesh. A parted cell has 13 Å of vacuum and a dipole correction, and was shaken and relaxed, with the atoms at the superlattice's second interface held. No reconstruction of a bare face was searched for. r²SCAN, rev-vdW-DF2 and RPBE+D4 are single points on those structures, scaled to their own volumes of Cu.", "search": "The learned potentials PET-MAD-XS and PET-MAD proposed forms of a slab, in two independent searches. They made 46 relaxations and 96 short anneals, over translations of one crystal and over the number of Cu atoms at the interface. DFT's low forms then had 20 anneals of 20 ps on another learned potential. The orientation and the partner's termination were chosen, and not searched. The interface was kept sharp, so mixing and reaction weren't tried. r²SCAN+rVV10 relaxed 19 of the forms. The lowest (on the finer mesh, where several were close), or a more symmetric one within 0.03 eV of it, was closed into the superlattice, whose second interface is as cut. That was relaxed again when shaken, and with the potential's likeliest vacancies and extra Cu atoms. Nothing there was over 0.05 eV lower.", "known_errors": "On the same structures of nine interfaces with small repeats and no magnetic metal, two of them with compound wires, VASP's r²SCAN (with rVV10 for one), on other k-points, gave works of separation within 0.05 J/m², and within 1.4%, of our DFT code's. In 12 interfaces with elemental wires that were drawn at random, and in five on SiO2, further anneals of twice the length, from another seed, found no form over 0.05 eV lower. No conductor's thickness was tested. A real liner is often amorphous, off its formula, oxidised or mixed with the wire, and a small cell has no widely spaced misfit dislocations.", "lab_check": "This sort missed its lab check, of works of adhesion. Differences between pairs were off by 1.35 J/m², or 143% of their measured size. Ours was the weakest of the one to three interfaces that we calculated for a pair. Those are at 0 K, and their bare faces can be far more reactive than real ones, while most measurements were made hot.", "works": {"about": "The work of adhesion parts the two materials, and leaves a perfect face of Cu. It's also the work of separation. The last work parts the wire itself, and leaves its 12 nearest atoms in the cell on the partner, in the nearest minimum.", "work_of_adhesion_J_m2": {"r²SCAN+rVV10": 0.49, "r²SCAN": 0.11, "rev-vdW-DF2": 0.37, "RPBE+D4": 0.7}, "work_of_parting_within_the_wire_J_m2": {"r²SCAN+rVV10": 3.25, "r²SCAN": 2.72, "rev-vdW-DF2": 2.67, "RPBE+D4": 4.0}, "weaker_cut_by_the_works_of_separation_and_of_parting": {"between the materials": ["r²SCAN+rVV10", "r²SCAN", "rev-vdW-DF2", "RPBE+D4"]}}, "r²SCAN+rVV10": {"surface_cells_of_wire_and_partner": [12, 13], "angle_between_their_shortest_lattice_vectors_deg": 16.1, "wire_strain_percent": 0, "partner_principal_strains_percent": [-1.5, -1.5], "wire_thickness_A": 15.5, "partner_thickness_A": 6.6, "wire_atoms_in_a_full_layer": 12, "wire_atoms_added_at_the_interface": 0, "wires_outer_layers": [{"atoms": 12, "spacing_from_the_partners_first_layer_A": 3.26}], "pairs_across_the_interface": {"Cu-C": {"shortest_A": 3.28}}, "layers": {"the wire's first layer": {"Cu": {"atoms": 12, "bader_charge_e": -0.02, "range_of_heights_A": 0.01}}, "the partner's first layer": {"C": {"atoms": 26, "bader_charge_e": 0.0, "range_of_heights_A": 0.02}}, "the wire's middle": {"Cu": {"atoms": 12, "bader_charge_e": 0.0}}}, "work_functions_of_the_bare_faces_eV": {"wire": 4.96}, "with_more_or_fewer_of_the_wires_atoms": {"about": "These are on the relaxations' mesh, with atoms taken from or given to bulk Cu. The search's slabs have only about 8 Å of the wire, with a free face, and could slide and rebuild. The defects began in the wire's first two layers, and were relaxed with the period and the second interface held, so the two can differ.", "lowest_formation_energy_found_in_the_superlattice_eV": {"vacancy": 0.91, "extra atom": 0.85}, "lowest_slab_found_by_atoms_added_eV": {"-3": 2.06, "-2": 1.64, "-1": 0.95, "0": 0.0, "+1": 0.73, "+2": 1.15}}}, "structure": {"about": "The superlattice's repeat, relaxed in r²SCAN+rVV10, in Å. The interface is at z = 11.05, with the wire below it, and x is the wire's [-101].", "cell": [[7.552, -4.36, 0.0], [0.0, 8.72, 0.0], [0.0, 0.0, 22.1]], "atoms": ["Cu 6.479 4.271 1.233", "Cu 5.220 -2.270 1.233", "Cu 3.962 4.270 1.233", "Cu 2.703 6.451 1.234", "Cu 1.444 -0.089 1.234", "Cu 0.186 2.091 1.234", "Cu 3.961 -0.090 1.234", "Cu 2.704 2.090 1.234", "Cu 5.221 2.090 1.234", "Cu 1.445 4.271 1.235", "Cu 6.479 -0.090 1.235", "Cu 0.185 6.451 1.235", "Cu 0.185 7.904 3.287", "Cu 6.479 -2.996 3.287", "Cu 3.962 5.724 3.287", "Cu 2.703 -0.816 3.287", "Cu 1.445 1.364 3.287", "Cu 5.220 -0.817 3.287", "Cu 3.962 1.363 3.287", "Cu 2.704 3.544 3.287", "Cu 5.221 3.544 3.287", "Cu 0.186 3.544 3.288", "Cu 6.479 1.364 3.288", "Cu 1.444 5.724 3.288", "Cu 5.220 4.997 5.339", "Cu 0.186 0.638 5.340", "Cu 3.961 -1.543 5.340", "Cu 2.703 0.637 5.340", "Cu 6.479 -1.543 5.340", "Cu 3.962 2.817 5.340", "Cu 6.479 2.817 5.340", "Cu 2.703 4.997 5.340", "Cu 1.444 7.178 5.341", "Cu 5.220 0.636 5.341", "Cu 1.445 2.818 5.341", "Cu 0.186 4.997 5.341", "Cu 6.480 4.271 7.385", "Cu 5.220 -2.269 7.385", "Cu 3.962 4.270 7.385", "Cu 2.702 6.451 7.387", "Cu 1.444 -0.089 7.387", "Cu 3.961 -0.090 7.387", "Cu 0.187 2.091 7.387", "Cu 5.221 2.089 7.387", "Cu 2.704 2.090 7.387", "Cu 6.479 -0.090 7.389", "Cu 1.445 4.271 7.389", "Cu 0.186 6.451 7.389", "Cu 3.960 5.722 9.417", "Cu 6.478 -2.994 9.417", "Cu 5.223 3.544 9.417", "Cu 0.187 7.906 9.421", "Cu 5.218 -0.817 9.421", "Cu 2.705 3.542 9.421", "Cu 2.701 -0.817 9.423", "Cu 1.445 1.365 9.423", "Cu 0.185 3.545 9.423", "Cu 6.480 1.364 9.423", "Cu 3.963 1.362 9.423", "Cu 1.444 5.723 9.423", "C 1.541 5.333 12.674", "C 0.573 6.339 12.674", "C 6.769 1.643 12.674", "C 1.154 3.991 12.674", "C 7.351 -0.705 12.674", "C 6.382 0.302 12.674", "C 2.703 0.637 12.674", "C 2.122 2.985 12.675", "C 1.735 1.643 12.675", "C 5.027 -0.034 12.675", "C 4.059 0.973 12.675", "C 2.316 -0.705 12.675", "C 0.960 7.680 12.675", "C 0.379 1.307 12.679", "C 4.445 2.314 12.679", "C 3.284 -1.710 12.679", "C 2.897 5.669 12.682", "C 3.477 3.321 12.682", "C 5.801 2.649 12.682", "C 6.964 -2.047 12.682", "C 7.544 4.326 12.682", "C 4.640 -1.375 12.682", "C 3.865 4.662 12.686", "C 5.608 -2.382 12.686", "C 6.188 3.991 12.686", "C 5.220 4.997 12.691", "C 0.186 4.997 15.978", "C 0.573 6.339 15.980", "C 1.154 3.991 15.980", "C 6.382 0.302 15.980", "C 2.509 4.326 15.987", "C 0.766 2.649 15.987", "C 5.414 1.308 15.987", "C 5.995 -1.039 15.987", "C 7.157 2.985 15.987", "C 1.929 6.674 15.987", "C 2.897 5.668 15.988", "C 5.802 2.650 15.988", "C 6.963 -2.046 15.988", "C 3.477 3.320 15.992", "C 1.734 1.643 15.992", "C 7.544 4.326 15.992", "C 4.059 0.973 15.992", "C 4.640 -1.375 15.992", "C 2.316 -0.705 15.992", "C 3.090 1.979 15.993", "C 1.348 0.302 15.993", "C 3.671 -0.369 15.993", "C 5.220 4.997 15.995", "C 4.833 3.656 15.995", "C 6.576 -3.388 15.995", "C 4.252 6.003 15.995", "Cu 3.962 5.725 19.250", "Cu 6.480 -2.997 19.250", "Cu 5.219 3.543 19.250", "Cu 2.701 -0.816 19.251", "Cu 1.446 1.365 19.251", "Cu 3.962 1.362 19.251", "Cu 0.183 7.905 19.253", "Cu 5.221 -0.819 19.253", "Cu 2.705 3.545 19.253", "Cu 0.188 3.544 19.256", "Cu 6.478 1.362 19.256", "Cu 1.443 5.726 19.256", "Cu 5.220 4.997 21.284", "Cu 3.961 -1.543 21.286", "Cu 0.186 0.638 21.286", "Cu 2.703 0.637 21.286", "Cu 3.962 2.817 21.286", "Cu 1.444 7.179 21.287", "Cu 6.479 -1.544 21.287", "Cu 1.446 2.817 21.287", "Cu 5.220 0.636 21.287", "Cu 2.704 4.997 21.287", "Cu 6.479 2.818 21.287", "Cu 0.186 4.997 21.290"]}, "run_times": ["search for the interface's forms with the learned potentials PET-MAD-XS and PET-MAD, 2 runs (100 atoms): 634 to 719 s each on 16 vCPUs (AMD EPYC).", "r²SCAN+rVV10 relaxation of a bulk crystal, in our DFT code, 2 runs (4 atoms): 8 to 9 s each on 8 vCPUs (AMD EPYC).", "r²SCAN+rVV10 relaxation, in our DFT code, 9 runs (97 to 102 atoms): 40 to 117 s each on 16 vCPUs (AMD EPYC).", "anneals by molecular dynamics, and relaxations with a learned potential, and not DFT, 5 runs (98 to 102 atoms): 255 to 505 s each on one shared H100.", "r²SCAN+rVV10 relaxation, in our DFT code, 18 runs (98 to 137 atoms): 8 to 29 s each on one H200.", "r²SCAN+rVV10 relaxation, in our DFT code (102 atoms): 21 s on one H100.", "r²SCAN+rVV10 single point, in our DFT code, 7 runs (100 to 136 atoms): 9 to 43 s each on one H200.", "search for the second interface's translation with the learned potential PET-MAD (136 atoms): 50 s on 8 vCPUs (AMD EPYC).", "search for vacancies and extra atoms with the learned potential PET-MAD (136 atoms): 161 s on 16 vCPUs (AMD EPYC).", "r²SCAN relaxation of a bulk crystal, in our DFT code (4 atoms): 8 s on 8 vCPUs (AMD EPYC).", "r²SCAN single point, in our DFT code, 3 runs (136 atoms): 36 to 65 s each on one H200.", "rev-vdW-DF2 relaxation of a bulk crystal, in our DFT code (4 atoms): 9 s on 8 vCPUs (AMD EPYC).", "rev-vdW-DF2 single point, in our DFT code, 3 runs (136 atoms): 22 to 33 s each on one H200.", "RPBE+D4 relaxation of a bulk crystal, in our DFT code (4 atoms): 8 s on 8 vCPUs (AMD EPYC).", "RPBE+D4 single point, in our DFT code, 3 runs (136 atoms): 23 to 25 s each on one H200."]}